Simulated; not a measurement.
{"subject": "Segregation of Sn to the (10-11)[1-210] symmetric tilt boundary of Ru (hcp)", "series": ["Guests at the (10-11)[1-210] symmetric tilt boundary of Ru (hcp), in which the guest changes", "Sn at the grain boundaries of Ru (hcp), in which the boundary changes", "Sn at the (10-11)[1-210] symmetric tilt boundary of hcp metals, in which the host changes"], "method": "Plane-wave PAW r²SCAN, at a cutoff of 450 eV, with no spin–orbit coupling, zero-point energy or entropy. The periodic cell has 140 sites and one guest for every 0.66 nm² of the boundary, 8.3 Å from its images. Its size is fixed, and its second boundary, whose atoms are held, is 14.4 Å away. The learned potential PET-MAD proposed forms at the boundary from 19 starts. r²SCAN relaxed 4 of those forms, mostly the likeliest to be lowest. The perfect crystal, in a cell of 96 sites, was searched likewise. The starts had the guest both on sites and in holes, and an atom that it replaces goes to the perfect crystal. A guest beside a vacancy wasn't tried, and a large one may lie lower there. Relaxations ran to 0.015 eV/Å, looser than the program's default, on 6 k-points with a Gaussian smearing of 0.25 eV. Each energy is a single point on 29 k-points, at a smearing of 0.15 eV, with a search for lower electronic states, extrapolated to no smearing. In those the program solves a few k-points and interpolates to the rest, which isn't its default, and the search's trials take a coarser mesh. The other cells' meshes are about as dense. The other methods are such single points on r²SCAN's lowest structures, scaled to their own volume of Ru: PBEsol (360 eV, lengths × 0.9954) and RPBE (360 eV, lengths × 1.0116). Neighbours are an element's atoms up to 1.25 times as far as its nearest. A segregation energy is a form's energy less that of the guest's lowest form in the perfect crystal, so a negative one means that the boundary binds it. Whether the guest would dissolve or precipitate isn't tested.", "known_errors": "In our tests on 14 cases in metals, twice the area moved the lowest segregation energy by 0.04 eV on average (6% of the mean size, and at most 0.20 eV), and the change in the work of separation by 0.05 eV on average (5% of the mean size, and at most 0.39 eV). Harder searches on other potentials found a form over 0.05 eV lower, in the bulk or at the boundary, in none of 40 random cases, and on the faces in 1 of 40.", "lab_check": "This sort missed its lab check, of segregation energies in metals. Differences between guests' enthalpies in one metal were off by 0.43 eV, or 139% of their measured size. The median of three of our higher-energy boundaries stood for a polycrystal. Ours is the lowest site's energy at 0 K, while a measurement is made hot, and averages over many sites.", "clean_boundary": {"method": "r²SCAN", "crystal": "hcp", "disorientation_deg": 57.59, "energy_J_m2": 0.591, "excess_volume_A": 0.06, "work_of_separation_J_m2": 5.73, "roomiest_hole_radius_A": 1.89, "roomiest_hole_radius_in_the_bulk_A": 1.89, "repeat_in_coincidence_cells": 1, "found_by": "A search of 1,969 trials on interatomic potentials, ranked by the learned PET-MAD, varied the grains' slide, the boundary's number of atoms and its repeat, at the crystal's composition. r²SCAN relaxed the lowest candidates, and this is the lowest of those that ended soundly, or the simplest that ties with it."}, "in_the_perfect_crystal": [{"form": "in place of Ru", "r²SCAN": {"site_without_the_guest": {"neighbours": "12 Ru at a mean 2.67 Å", "Voronoi_volume_A3": 13.5}, "guest_to_neighbours_A": {"Ru": [2.72, 2.72, 2.72, 2.72, 2.72, 2.72, 2.76, 2.76, 2.76, 2.76, 2.76, 2.77]}, "guest_Voronoi_volume_A3": 14.5, "largest_move_of_the_host_A": 0.08, "guest_Bader_charge_e": 0.64}}], "at_the_boundary": [{"form": "in place of Ru, on the plane (the roomiest site)", "such_places_per_nm2": 7.6, "r²SCAN": {"site_without_the_guest": {"neighbours": "13 Ru at a mean 2.75 Å", "Voronoi_volume_A3": 14.1}, "guest_to_neighbours_A": {"Ru": [2.67, 2.67, 2.68, 2.77, 2.77, 2.8, 2.81, 2.81, 2.81, 2.95, 2.95, 2.95, 2.95]}, "guest_Voronoi_volume_A3": 15.2, "largest_move_of_the_host_A": 0.08, "guest_Bader_charge_e": 0.63, "segregation_energy_eV": -0.23}}, {"form": "in place of Ru, on the plane (the tightest site)", "such_places_per_nm2": 7.6, "r²SCAN": {"site_without_the_guest": {"neighbours": "11 Ru at a mean 2.61 Å", "Voronoi_volume_A3": 13.0}, "guest_to_neighbours_A": {"Ru": [2.62, 2.62, 2.68, 2.68, 2.68, 2.68, 2.68, 2.7, 2.7, 2.74, 2.74]}, "guest_Voronoi_volume_A3": 14.1, "largest_move_of_the_host_A": 0.12, "guest_Bader_charge_e": 0.59, "segregation_energy_eV": -0.22}}, {"form": "in place of Ru, 2.3 Å from the plane", "such_places_per_nm2": 15.21, "r²SCAN": {"site_without_the_guest": {"neighbours": "12 Ru at a mean 2.69 Å", "Voronoi_volume_A3": 13.7}, "guest_to_neighbours_A": {"Ru": [2.59, 2.67, 2.7, 2.7, 2.76, 2.76, 2.77, 2.77, 2.79, 2.79, 2.95, 2.95]}, "guest_Voronoi_volume_A3": 14.9, "largest_move_of_the_host_A": 0.11, "guest_Bader_charge_e": 0.62, "segregation_energy_eV": -0.22}}, {"form": "in place of Ru, 1.9 Å from the plane", "such_places_per_nm2": 15.21, "r²SCAN": {"site_without_the_guest": {"neighbours": "12 Ru at a mean 2.68 Å", "Voronoi_volume_A3": 13.6}, "guest_to_neighbours_A": {"Ru": [2.64, 2.69, 2.69, 2.74, 2.74, 2.76, 2.77, 2.77, 2.8, 2.8, 2.81, 2.81]}, "guest_Voronoi_volume_A3": 14.7, "largest_move_of_the_host_A": 0.13, "guest_Bader_charge_e": 0.61, "segregation_energy_eV": -0.11}}], "lowest_form": {"segregation_energy_eV": {"r²SCAN": -0.23, "PBEsol": -0.25, "RPBE": -0.23}, "agreement": "The methods agree on the sign. In r²SCAN, PBEsol and RPBE the boundary binds the guest. They span 0.02 eV, or 8% of the largest."}, "cohesion": {"method": "The cell is parted at the weakest cut that was found for the clean boundary (others may be as weak) by 13 Å of vacuum, with a dipole correction, and relaxed. The change in the work of separation is the guest's energy on the faces less that in its lowest form at the boundary (Rice and Wang's measure), so a positive one strengthens it and a negative one embrittles it. This is ideal brittle parting, with no plasticity, and it matters only as far as the guest gathers there. r²SCAN relaxed 3 of the potential's forms on the faces.", "lab_check": "This sort passed its lab check, of the sign of a guest's effect on cohesion in metals. Most of those measurements are loose, and the size of the change is unchecked.", "with_the_guest_in_its_lowest_form_on_or_just_under_either_face": {"form": "in place of Ru, 0.5 Å beyond the outermost plane of a face", "r²SCAN": {"site_without_the_guest": {"neighbours": "8 Ru at a mean 2.63 Å"}, "guest_off_that_site_A": 0.48, "guest_to_neighbours_A": {"Ru": [2.73, 2.79, 2.79, 2.8, 2.8, 2.98, 2.98, 3.03]}, "largest_move_of_the_host_A": 0.09, "guest_Bader_charge_e": 0.32, "change_in_work_function_eV": -0.1, "segregation_energy_eV": -2.69}, "change_in_work_of_separation_eV_per_guest": {"r²SCAN": -2.46, "PBEsol": -2.52, "RPBE": -2.28}, "at_this_coverage": {"r²SCAN": {"J_m2": -0.6, "percent_of_the_clean_work": -10.5}}, "agreement": "The methods agree on the sign. In r²SCAN, PBEsol and RPBE it lowers the work of separation of the boundary. They span 0.24 eV, or 10% of the largest."}, "with_the_guest_left_where_that_cut_finds_it": {"form": "in place of Ru, 0.3 Å beyond the outermost plane of a face", "r²SCAN": {"site_without_the_guest": {"neighbours": "9 Ru at a mean 2.65 Å"}, "guest_off_that_site_A": 0.64, "guest_to_neighbours_A": {"Ru": [2.66, 2.74, 2.74, 2.8, 2.8, 3.0, 3.0, 3.2, 3.2]}, "largest_move_of_the_host_A": 0.12, "guest_Bader_charge_e": 0.36, "change_in_work_function_eV": -0.12, "segregation_energy_eV": -2.27}, "change_in_work_of_separation_eV_per_guest": {"r²SCAN": -2.04, "PBEsol": -2.08, "RPBE": -1.9}, "at_this_coverage": {"r²SCAN": {"J_m2": -0.5, "percent_of_the_clean_work": -8.7}}, "agreement": "The methods agree on the sign. In r²SCAN, PBEsol and RPBE it lowers the work of this parting, which isn't the easiest. They span 0.18 eV, or 9% of the largest."}}, "structure": {"about": "The lowest form at the boundary, relaxed in r²SCAN, in Å, from the guest outwards. The boundary is normal to z.", "cell": [[6.76, -4.863, 0.0], [6.76, 4.863, 0.0], [0.0, 0.0, 28.861]], "atoms": "Sn 0.00 0.00 0.00; Ru 1.36 -2.30 0.00; Ru -1.36 -2.30 0.00; Ru 0.00 2.68 0.00; Ru -2.77 -0.03 0.00; Ru 2.77 -0.03 0.00; Ru -1.37 1.47 -1.96; Ru 1.37 1.47 -1.96; Ru 1.37 1.47 1.96; Ru -1.37 1.47 1.96; Ru -1.36 -1.18 -2.33; Ru -1.36 -1.18 2.33; Ru 1.36 -1.18 2.33; Ru 1.36 -1.18 -2.33; Ru 2.69 2.58 0.00; Ru -2.69 2.58 0.00; Ru 0.00 -3.45 -1.90; Ru 0.00 -3.45 1.90; Ru 0.00 0.33 -3.99; Ru 0.00 0.33 3.99; Ru 0.00 3.70 -2.30; Ru 0.00 3.70 2.30; Ru 4.05 1.42 1.89; Ru 4.05 1.42 -1.89; Ru -4.05 1.42 1.89; Ru -4.05 1.42 -1.89; Ru -4.04 -1.14 -2.27; Ru -4.05 -1.14 2.28; Ru 4.05 -1.14 2.27; Ru 4.05 -1.14 -2.27; Ru -2.71 0.34 -4.00; Ru -2.71 0.34 4.00; Ru 2.71 0.34 -4.00; Ru 2.71 0.34 4.00; Ru 0.00 -2.30 -4.31; Ru 0.00 -2.30 4.31; Ru -1.35 2.58 -4.33; Ru -1.35 2.58 4.33; Ru 1.36 2.58 4.33; Ru 1.36 2.58 -4.33; Ru 5.38 -0.02 0.00; Ru -5.38 -0.02 0.00; Ru -2.70 -2.27 -4.31; Ru -2.70 -2.28 4.31; Ru 2.71 -2.28 -4.31; Ru 2.70 -2.28 4.31; Ru -1.35 -0.79 -6.03; Ru 1.35 -0.79 -6.03; Ru -1.35 -0.79 6.03; Ru 1.35 -0.79 6.03; Ru 0.00 1.44 -6.37; Ru 0.00 1.44 6.37; Ru -5.40 0.33 -3.99; Ru 5.40 0.33 -3.99; Ru -5.40 0.33 3.99; Ru 5.40 0.33 3.99; Ru -2.70 1.45 -6.38; Ru -2.70 1.45 6.38; Ru 2.71 1.45 6.38; Ru 2.71 1.45 -6.38; Ru 0.00 4.07 6.03; Ru 0.00 4.07 -6.03; Ru -4.05 -0.79 -6.03; Ru -4.05 -0.79 6.03; Ru 4.06 -0.79 -6.03; Ru 4.06 -0.80 6.03; Ru -1.35 -3.41 -6.38; Ru 1.36 -3.41 -6.38; Ru -1.35 -3.41 6.38; Ru 1.36 -3.41 6.38; Ru 0.00 -1.92 8.08; Ru 0.00 -1.92 -8.08; Ru -1.35 0.32 -8.43; Ru -1.35 0.32 8.43; Ru 1.35 0.32 -8.43; Ru 1.35 0.32 8.43; Ru -1.35 2.94 -8.08; Ru 1.35 2.94 -8.08; Ru -1.35 2.94 8.08; Ru 1.35 2.94 8.08; Ru -2.70 -1.92 -8.08; Ru -2.70 -1.92 8.08; Ru 2.71 -1.92 -8.08; Ru 2.71 -1.92 8.08; Ru -4.05 0.32 8.42; Ru -4.05 0.32 -8.42; Ru 4.06 0.32 -8.42; Ru 4.06 0.32 8.42; Ru 0.00 -4.54 -8.42; Ru 0.00 -4.54 8.42; Ru 0.00 1.81 -10.14; Ru 0.00 1.81 10.14; Ru 0.00 -0.81 -10.46; Ru 0.00 -0.81 10.46; Ru -2.70 1.81 -10.14; Ru -2.70 1.81 10.14; Ru 2.71 1.81 -10.14; Ru 2.71 1.81 10.14; Ru -1.35 -3.05 -10.14; Ru 1.35 -3.05 -10.14; Ru -1.35 -3.05 10.14; Ru 1.35 -3.05 10.14; Ru -2.70 -0.81 -10.46; Ru -2.70 -0.81 10.46; Ru 2.71 -0.81 -10.46; Ru 2.71 -0.81 10.46; Ru -5.41 -0.81 -10.46; Ru -5.41 -0.81 10.46; Ru 5.41 -0.81 -10.46; Ru 5.41 -0.81 10.46; Ru -1.35 0.68 -12.16; Ru 1.35 0.68 -12.16; Ru -1.35 0.68 12.16; Ru 1.35 0.68 12.16; Ru -1.35 -1.89 -12.55; Ru 1.36 -1.89 -12.55; Ru -1.35 -1.89 12.55; Ru 1.36 -1.89 12.55; Ru -4.05 0.68 -12.16; Ru -4.05 0.68 12.16; Ru 4.06 0.68 -12.16; Ru 4.06 0.68 12.16; Ru 0.00 -4.18 -12.16; Ru 0.00 -4.18 12.16; Ru 0.00 2.97 -12.55; Ru 0.00 2.97 12.55; Ru -4.05 -1.89 -12.55; Ru -4.05 -1.89 12.55; Ru 4.06 -1.89 -12.55; Ru 4.06 -1.89 12.55; Ru 0.00 -0.47 14.43; Ru -1.35 1.77 14.43; Ru 1.36 1.77 14.43; Ru -2.70 -0.47 14.43; Ru 2.71 -0.47 14.43; Ru 0.00 -3.09 14.43; Ru -4.05 1.77 14.43; Ru 4.06 1.77 14.43; Ru -5.40 -0.47 14.43; Ru 5.41 -0.47 14.43"}, "run_times": ["relaxations with the learned potential PET-MAD, which propose the guest's sites, 3 runs (96 to 140 atoms): 149 to 188 s each on 16 vCPUs (AMD EPYC, Intel Xeon).", "r²SCAN relaxation, 10 runs (96 to 140 atoms): 79 to 703 s each on 8 vCPUs (AMD EPYC).", "r²SCAN single point, with a search for lower electronic states, in the DFT code, 2 runs (96 atoms): 659 to 1,020 s each on 8 vCPUs (AMD EPYC).", "PBEsol stresses of the perfect crystal, for its lattice, in the DFT code (2 atoms): 13 s on 16 vCPUs (AMD EPYC).", "PBEsol single point, with a search for lower electronic states, in the DFT code, 2 runs (96 atoms): 295 to 375 s each on 8 vCPUs (AMD EPYC).", "RPBE stresses of the perfect crystal, for its lattice, in the DFT code (2 atoms): 13 s on 16 vCPUs (AMD EPYC).", "RPBE single point, with a search for lower electronic states, in the DFT code, 2 runs (96 atoms): 255 to 399 s each on 8 vCPUs (AMD EPYC).", "r²SCAN single point, with a search for lower electronic states, in the DFT code, 3 runs (140 atoms): 46 to 52 s each on one H100.", "r²SCAN single point, with a search for lower electronic states, in the DFT code, 5 runs (140 atoms): 47 to 80 s each on one H200.", "PBEsol single point, with a search for lower electronic states, in the DFT code (140 atoms): 558 s on 16 vCPUs (AMD EPYC).", "PBEsol single point, with a search for lower electronic states, in the DFT code, 3 runs (140 atoms): 20 to 44 s each on one H200.", "RPBE single point, with a search for lower electronic states, in the DFT code (140 atoms): 696 s on 16 vCPUs (AMD EPYC).", "RPBE single point, with a search for lower electronic states, in the DFT code, 4 runs (140 atoms): 31 to 39 s each on one H200.", "r²SCAN relaxation, 3 runs (140 to 141 atoms): 15 to 17 s each on one H100.", "r²SCAN relaxation, 2 runs (140 atoms): 17 to 23 s each on one H200.", "PBEsol single point, with a search for lower electronic states, in the DFT code (140 atoms): 38 s on one H100."]}